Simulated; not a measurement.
{"property": "migration barrier, by several methods", "host": "InGaAs2", "host_structure": "ordered zinc-blende", "defect": "interstitial Mo", "charge": 2, "unpaired_electrons": 2, "definition": "The highest point of the lowest path that was found on which the guest can travel without end in at least one direction, counted from the defect's lowest form (a form is a relaxed local minimum), at a fixed charge and spin. As for diffusion in equilibrium, the path needn't pass through that form, though a guest that starts there has to get out of it first. The guest may take a host atom's site while that atom stays beside it (within 3.3 Å for the lowest form, unless the path has a lower one, and about 4.7 Å on the way, or 0.3 Å more in the larger cell). It leaves out the energy to form the defect, and any trapping at others. That path is r²SCAN's, for travel within the (0 0 1) plane. A rough first look in r²SCAN tried the charges +2, +1 and 0. This one was taken as the lowest of those over part of the gap. It needn't be the stable one at a given Fermi level.", "in_every_method": "The structures are r²SCAN's, in fixed supercells on the host's r²SCAN lattice, and the other methods' values are at those. A method shares the doubts of those that it builds on. There is no zero-point, thermal or spin–orbit term, and the two functionals have no added dispersion term. The number of unpaired electrons is held. A charged cell has a uniform background, and no correction, which would nearly cancel in a barrier.", "check_against_measurements": "The measured barriers were of guests and vacancies, mostly in silicon, all under 2.1 eV, and none of a halogen. RPA+ and CCSD(T) came no nearer than r²SCAN. The search can miss a lower form or path, which no later method would mend, and a measured barrier can include trapping or be along a harder direction.", "methods": [{"method": "r²SCAN", "program": "dft", "how": "Plane-wave PAW DFT, on the host's r²SCAN lattice, with the supercell fixed and all atoms free. Forms were relaxed from many starts and joined by climbing-image elastic bands, in r²SCAN at 420 eV, in 64 sites with 2×2×2 k-points. The search then went on from its low forms and hops in 144 sites with one mean-value k-point. In all it took 281 relaxations and 149 bands in r²SCAN. r²SCAN's barrier is from single points on the deciding structures, at 520 eV with 2×2×2 k-points. Those runs were made earlier, and aren't among the times below.", "known_error": "It missed 20 measured barriers in covalent semiconductors by 0.11 eV on average (at worst 0.75 too low).", "doubts": ["Some of these results are doubtful; see the notes after them."], "barrier_eV": 0.85, "notes_on_the_results": {"doubts": ["The search reached its limit of time before it had tried every likely hop, so a lower path is likelier than usual.", "If the spin changes on the way, to 4 unpaired electrons, the barrier in r²SCAN could be as low as 0.62 eV. The crossing between the spins wasn't calculated.", "If the spin changes on the way, to 4 unpaired electrons, the barrier in HSE06 could be as low as 0.62 eV. The crossing between the spins wasn't calculated. That was in the earlier runs, in which HSE06 also relaxed the structures."]}}, {"method": "HSE06", "program": "dft", "how": "r²SCAN's value, plus the change from r²SCAN to HSE06 in self-consistent single points, in 64 sites at 520 eV with 2×2×2 k-points.", "known_error": "It missed 20 measured barriers in covalent semiconductors by 0.14 eV on average (at worst 0.76 too low).", "barrier_eV": 0.89}, {"method": "RPA+ on r²SCAN's orbitals", "program": "dft", "how": "r²SCAN's value, plus the change from r²SCAN to exact exchange with random-phase correlation and a local short-range correction, evaluated once on r²SCAN's orbitals. That is for the whole cell of 64 sites at 500 eV, without the cores' correlation, at the one k-point (½, ½, 0).", "known_error": "It missed 19 measured barriers in covalent semiconductors by 0.11 eV on average (at worst 0.78 too low). Another k-point moved its change by up to 0.24 eV in a test with a small gap, and by 0.03 or less in four others.", "barrier_eV": 1.07, "each_run_with_its_scf": ["53.9 minutes on 60 vCPUs, with 36 GiB", "34.1 minutes on 60 vCPUs, with 36 GiB"]}, {"method": "RPA+ on HSE06's orbitals", "program": "dft", "how": "HSE06's value, plus the change from HSE06 to exact exchange with random-phase correlation and a local short-range correction, evaluated once on HSE06's orbitals. That is for the whole cell of 64 sites at 500 eV, without the cores' correlation, at the one k-point (½, ½, 0).", "known_error": "It missed 20 measured barriers in covalent semiconductors by 0.11 eV on average (at worst 0.77 too low). Other k-points moved its change by up to 0.05 eV in five hops in Si and Ge.", "doubts": ["Some of these results are doubtful; see the notes after them."], "barrier_eV": 1.05, "each_run_with_its_scf": ["78.8 minutes on 60 vCPUs, with 66 GiB", "42.0 minutes on 60 vCPUs, with 66 GiB"], "notes_on_the_results": {"doubts": ["The program warned of gap_may_close, as given below."]}}, {"method": "CCSD(T) embedded in RPA+", "program": "dft", "how": "The value in RPA+ on HSE06's orbitals, plus the change when coupled cluster with singles, doubles and perturbative triples replaces it for a region around the defect, in the same cell and at the same k-point. It keeps about 8 to 11 virtual natural orbitals for each occupied one, with an MP2 correction for more. The rest of the crystal stays in RPA+.", "known_error": "It missed 20 measured barriers in covalent semiconductors by 0.11 eV on average (at worst 0.73 too low). A larger region or more virtual orbitals moved it by up to 0.03 eV in five simple closed-shell hops.", "why_null": "It wasn't run, since a region of whole shells, with all the nearest neighbours of the atoms that change, would have over about 33 occupied orbitals, the limit that was set for these machines' memory.", "barrier_eV": null}], "warnings_in_those_runs": {"gap_may_close": "In an SCF for embedding: The band gap may be spurious or overestimated because this calculation uses exact exchange with too few k-points."}, "structures": {"about": "r²SCAN's places in the smaller cell, in Å, of the atoms near the change, at the minimum and then at the saddle, where like atoms are paired by nearness. The saddle needn't lie beside the minimum, so the arrows needn't show a single hop, and an atom's periodic image may be nearer to the guest than the place that is shown.", "unit_cell_ang": [[4.153, 0.0, 0.0], [0.0, 4.153, 0.0], [0.0, 0.0, 5.924]], "supercell_ang": [[0.0, 0.0, 11.847], [8.305, 8.305, 5.924], [-8.305, 8.305, -5.924]], "atoms": ["Mo 0.00 0.00 0.00 → -0.80 -0.02 0.48", "As 0.00 -0.36 2.58 → 0.04 -0.43 2.76", "Ga 0.00 2.14 1.23 → 0.23 2.19 1.22", "As -2.13 1.83 -0.22 → -2.27 1.87 -0.29", "As -2.01 -2.17 -0.14 → -2.06 -2.21 -0.15", "Ga 0.00 -2.51 1.35 → 0.15 -2.52 1.28", "As 2.13 1.83 -0.22 → 2.20 1.94 -0.20", "In -2.27 -0.18 -1.94 → -2.21 -0.20 -2.07", "As 2.02 -2.16 -0.13 → 2.12 -2.30 -0.17", "In 2.27 -0.18 -1.94 → 2.03 -0.19 -1.74"]}, "run_times": ["r²SCAN single point, in the DFT code, 2 runs (65 atoms): 103 to 107 s each on 16 vCPUs (AMD EPYC).", "HSE06 single point, in the DFT code, 2 runs (65 atoms): 612 to 665 s each on 16 vCPUs (AMD EPYC).", "RPA+ single point on r²SCAN's orbitals, in the DFT code, 2 runs (65 atoms): 2,047 to 3,234 s each on 60 vCPUs (AMD EPYC, Intel Xeon).", "RPA+ single point on HSE06's orbitals, in the DFT code, 2 runs (65 atoms): 2,518 to 4,732 s each on 60 vCPUs (AMD EPYC, Intel Xeon)."]}